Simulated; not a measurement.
{"formula": "BaNi2As4", "space_group": "I4/mmm", "property": "Bader charges", "method": {"name": "r²SCAN, with Bader's analysis of the density", "program": "our DFT code", "known_error": "In our tests on over 100 crystals, our DFT code's and VASP's mean charges of an element differed by 0.01 e in the median, and by about 0.3 e at most, in perchlorates, where our DFT code's match a calculation with all the electrons."}, "notes": ["A Bader charge is not an oxidation state: in a salt it's usually smaller, and in an alloy it also counts how the atoms share the space.", "Our own script averages the atoms' charges, and gives any maximum of the density on a bond between two like atoms of a non-metal or metalloid to those atoms.", "Electrons between the atoms, as in an electride, count as an atom's unless the density has a maximum there."], "caution": "The crystal's structure or ground state is in some doubt; see the notes after the results.", "values": {"mean_charges_e": {"Ba": 1.42, "Ni": -0.02, "As": -0.34}, "mean_basin_volumes_Å3": {"Ba": 26.9, "Ni": 14.9, "As": 22.7}}, "structure": {"cell": {"a": 7.018, "c": 5.991}, "sites": [["Ba", "2a", 0, 0, 0], ["Ni", "4d", 0, 0.5, 0.25], ["As", "8j", 0.2471, 0.5, 0]], "relaxed_in": "r²SCAN", "starting_structure": "a guess, made by putting other elements into another crystal's structure, and relaxing or resizing it with learned potentials"}, "ground_state": {"method": "r²SCAN", "program": "our DFT code", "energy_above_hull_meV_per_atom": 61, "magnetic_order": "none"}, "notes_on_the_results": {"notes": ["The remaining notes are on the crystal's structure and ground state.", "Another structure of this formula, one built by analogy with a form of BaNi₂P₄, in space group Immm, lies 7 meV per atom below the crystal."]}, "run_times": {"this_property": ["Our DFT code, r²SCAN single point with Bader charges (7 atoms, 9×9×9 k-mesh): 20 s on 4 vCPUs (Intel Xeon)."]}}